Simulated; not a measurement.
{"formula": "Ag4MgPd3O8", "space_group": "C2/m", "property": "band gap", "method": {"name": "HSE06, without phonons or spin–orbit coupling", "program": "dft", "known_error": "In our tests HSE06 and r²SCAN disagreed on which magnets are half-metals, as on Co₂MnSi and Co₂FeSi, and we have no test of one spin's gap against measurement."}, "notes": ["HSE06 exaggerates a metal's splitting of the spins, and can make a half-metal of one that really has no such gap, or no moments.", "The calculation keeps the crystal's symmetry, so it could miss a gap that needs orbitals or charges to order, or atoms to pair.", "Spin–orbit coupling, which is left out, can open a gap in a partly filled 4d or 5d shell.", "The remaining notes are on the crystal's structure and ground state.", "Without a U, r²SCAN can turn an insulating oxide or halide with moments into a metal.", "r²SCAN can give a metal moments that are too large, or that the real one lacks, and can choose the wrong order."], "caution": "Some of these results are doubtful; see the notes after them.", "values": {"band_gap_eV": 0.0, "sizes_of_the_largest_moments_within_atomic_spheres_μB": {"Pd": 0.57}}, "structure": {"cell": {"a": 10.81, "b": 6.149, "c": 7.175, "beta": 119.46}, "sites": [["Ag", "2a", 0, 0, 0], ["Ag", "2b", 0, 0.5, 0], ["Ag", "4e", 0.25, 0.25, 0], ["Mg", "2c", 0, 0, 0.5], ["Pd", "2d", 0, 0.5, 0.5], ["Pd", "4f", 0.25, 0.25, 0.5], ["O", "4i", 0.1142, 0, 0.3338], ["O", "4i", 0.3754, 0, 0.6741], ["O", "8j", 0.1394, 0.2554, 0.662]], "relaxed_in": "r²SCAN", "starting_structure": "a guess, made by putting other elements into another crystal's structure, and relaxing or resizing it with learned potentials"}, "ground_state": {"method": "r²SCAN", "program": "dft", "energy_above_hull_meV_per_atom": 0, "band_gap_eV": 0.0, "magnetic_order": "ferromagnetic", "kind_of_order_is_decided_in_this_method": false}, "notes_on_the_results": {"notes": ["It is a half-metal in HSE06: the majority spin has a gap of 1.07 eV, with the Fermi level about 0.9 eV above the gap's lower edge.", "In r²SCAN it isn't a half-metal.", "HSE06's run for the gap ends with other moments than the ground state's: the net moment per formula unit goes from 0.78 to 0.00 μB and some moments are opposed to the others.", "The remaining notes are on the crystal's structure and ground state.", "The crystal's relaxation began in space group R-3m with 16 atoms in the primitive cell, and didn't keep that symmetry.", "The magnetic order is undecided, since the orders that were compared may have ended in different structures or states."]}, "run_times": {"this_property": ["HSE06 single point with band energies, 2 runs (16 atoms, 72 k-points, bands at 8 k-points, spin-polarised): 1.8 to 2.3 min each on 16 vCPUs (AMD EPYC).", "PBEsol+U single point, 5 runs (16 atoms, 16 k-points, spin-polarised): 8 to 14 s each on 4 vCPUs (AMD EPYC), summing to 55 s.", "PBEsol+U search for the lowest filling of the orbitals (16 atoms, 16 k-points, spin-polarised, light settings): 38 s on 4 vCPUs (AMD EPYC).", "PBEsol+U single point (16 atoms, 16 k-points, spin-polarised): 12 s on 4 vCPUs (AMD EPYC).", "Together these used 74 vCPU-minutes."]}}